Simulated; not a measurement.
{"material": "Fd-3m LaMg₂(111) on R-3m Ca₂Pt₃O₈(0001)", "family": "metals on semiconductors and insulators", "design": {"substrate": "Ca2Pt3O8", "film": "LaMg2", "fit": 1}, "method": "One abrupt interface between two stoichiometric slabs in vacuum, at 0 K, with the film strained to the substrate. Indices are on the axes of each space group's standard setting. Each crystal was relaxed beforehand in r²SCAN+rVV10 in VASP. The learned potential PET-MAD ranked its faces and endings, and with D3 chose the arrangement, and but for magnetic metals and some other magnets set the film's thinning and inner displacements and each slab's far face, which DFT holds as they are. r²SCAN+rVV10 in our DFT code (PAW, 480 eV, dipole correction) relaxed up to 6 Å on each side of the interface, and the same atoms of each slab alone, for up to three pairs of endings. The values are those of the pair with the highest work of separation less the cost of its two cuts, which is the potential's less what the bare slabs gain in DFT. That pair's bare substrate is then looked up in a table, made once beforehand, of the slabs that this library's calculations relaxed for the same cut of that face. The lowest in the same cell and on the same k-mesh is taken, unless one on another mesh, or in a smaller cell that tiles this one, is clearly lower. Any with more paired anions is passed over. The table's slab is run as it stands, in this cell and on this k-mesh, and here it's 0.08 J/m² lower than the search's own. So the work of separation, the substrate's bare levels and the dipole are that slab's. The bare film is the search's own, and may not be its lowest. The field that carries the joined cell's band edges to the interface is still fitted with the search's own slab. Band edges are those of the unstrained bulk crystals in HSE06, plus any spin–orbit shift, lined up by the atoms' potentials in each slab's middle, and followed to the interface along any field there. The spin–orbit shifts of Ca₂Pt₃O₈ are from r²SCAN in VASP.", "check_against_measurements": {"summary": "The barriers were compared with published measurements on 249 pairs, whatever face was measured and with a pair's two barriers related by its measured gap, and were 0.45 eV off for electrons and 0.53 for holes (root mean square), with the largest misses on wide gaps. Their differences between two substrates under one metal beat predicting none, though for electrons only narrowly without the gaps of over 5 eV, but those between two metals on one substrate didn't: they were 0.44 eV off against 0.38, though 70% of those measured at 0.2 eV or more had the right sign. The works were compared with those of 62 pairs, mostly from liquid drops on ceramics or glass and then raised by 28% (the median by which the solid metals' calculated surface energies exceed their liquids' measured surface tensions), and were 0.76 J/m² too high on average, most of all on nitrides, SiC and diamond, and their differences were worse than predicting none (1.04 against 0.54 J/m²). The dipole is unchecked. Where two metals' barriers were calculated to differ by 0.65 eV or more, the measured difference was typically a third of that, so a ranking of metals is the calculation's, and may not hold in real contacts. The 25 electron barriers that were calculated at 0.6 eV or less, with 1.5 eV or more for holes, were 0.5 eV too low on average. About a fifth of the library was added after this comparison: most of its magnets, ordered alloys and semimetals, every crystal of over 24 atoms, and those with Pr, Nd or a noble gas. Eleven electron barriers with those metals, seven of them Cr's, were then 0.77 eV off, or 0.43 without Cr on BN, which was 2.2 eV too low. Three more were stopped unfinished.", "properties": {"electron barrier": {"bar": "missed, with an error in a change of substrate of 0.63 eV, against a bar of 0.40 and 1.31 for predicting no change", "least_change_taken_as_resolved": "0.65 eV"}, "hole barrier": {"bar": "missed, with an error in a change of substrate of 0.80 eV, against a bar of 0.40 and 1.71 for predicting no change", "least_change_taken_as_resolved": "0.8 eV"}}, "failed": {"a barrier's change between two metals on one substrate": "an error of 0.44 eV, against a bar of 0.40 and 0.38 for predicting no change", "work of separation": "an error in a change of 1.04 J/m², against a bar of 0.45 and 0.54 for predicting no change"}}, "known_limit": "Against measurements of liquid metals on crystals with a gap, this method's works of separation did worse than predicting no change. They are those of ideal, clean faces, and can be many times the measured ones, above all on diamond, SiC and nitrides. Our DFT code often warns that a k-mesh, which is shifted off Γ, lacks the crystal's symmetry. For 107 bulk crystals with that warning, the HSE06 gaps were within 0.1 eV of VASP's. Its effect on the slabs is untested.", "warnings": ["Nothing tests how far the two crystals would react in time, or whether this interface could be grown. Other faces, endings or oxygen contents can give very different values."], "caution": "Some of these results are doubtful; see the notes after them.", "substrate": {"formula": "Ca2Pt3O8", "space_group": "R-3m", "lattice_lengths_A": [6.228, 6.228, 15.309], "face": "(0001)", "cells_in_the_ending": 1, "outer_planes_before_relaxing": "Ca, O₄ at 1.2 Å, Pt₃ at 2.2 Å", "on_the_relaxed_bare_face": "each element's outermost atom lies at a depth of 0.0 Å for Ca, 0.7 Å for O and 1.8 Å for Pt", "hse06_gap_eV": 2.94, "r2scan_rvv10_gap_without_spin_orbit_coupling_eV": 1.42, "spin_orbit_coupling_included": true, "bare_ionisation_energy_eV": 4.19, "bare_electron_affinity_eV": 1.26}, "film": {"formula": "LaMg2", "space_group": "Fd-3m", "lattice_lengths_A": [8.759, 8.759, 8.759], "face": "(111)", "cells_in_the_ending": 1, "outer_planes_before_relaxing": "La, Mg at 0.6 Å, La at 1.3 Å", "on_the_relaxed_bare_face": "each element's outermost atom lies at a depth of 0.0 Å for La and 0.4 Å for Mg", "note": "The lattice lengths are the unstrained crystal's, and the bare levels the strained film's.", "bare_work_function_eV": 3.12}, "fit": "1 cell of LaMg₂(111) on 1 of Ca₂Pt₃O₈(0001), with [01-1] along [1-210], in 33.6 Å² and 83 atoms; the film is strained by +0.5% and +0.5% in the plane and −0.3% along its normal", "values": {"electron_barrier_eV": null, "hole_barrier_eV": null, "work_of_separation_J_per_m2": null, "shortest_distance_across_A": null, "interface_dipole_eV": null}, "standard_errors": {}, "definitions": {"electron_barrier_eV": "The substrate's conduction edge less the Fermi level.", "hole_barrier_eV": "The Fermi level less the substrate's valence edge.", "work_of_separation_J_per_m2": "The energy to part the interface into two relaxed slabs, with the film still strained.", "shortest_distance_across_A": "The shortest distance between an atom of the substrate and one of the film.", "interface_dipole_eV": "How far joining raises the film's levels against the substrate's, from where a common vacuum level puts them."}, "search": ["Ca₂Pt₃O₈ ends, before relaxing and in one cell of its face, in Ca, O₄ at 1.2 Å, Pt₃ at 2.2 Å", "LaMg₂ ends, before relaxing and in one cell of its face, in La, Mg at 0.6 Å, La at 1.3 Å"], "other_endings": [], "bonding": null, "structure": {"cell_A": [[6.228, 0.0, 0.0], [-3.114, 5.393, 0.0], [0.0, 0.0, 51.2]], "symbols": "Ca O O O O Pt Pt Pt O O O O Ca Ca O O O O Pt Pt Pt O O O O Ca Ca O O O O Pt Pt Pt O O O O Ca Ca O O O O Pt Pt Pt O O O O Ca Ca O O O O Pt Pt Pt O O O O Ca Mg Mg Mg La Mg La Mg Mg Mg La Mg La Mg Mg Mg La Mg La", "substrate_atoms": 65, "positions_from_the_learned_potential_A": [[6.22, 0.0, 6.51], [1.75, 1.01, 7.15], [4.47, 1.02, 7.15], [3.11, 3.38, 7.15], [0.0, 3.6, 7.23], [1.56, 2.7, 8.22], [3.11, 0.01, 8.22], [4.66, 2.7, 8.21], [3.11, 1.8, 9.2], [1.4, 4.41, 9.29], [-1.4, 4.41, 9.29], [-0.0, 1.98, 9.29], [0.0, 0.0, 10.48], [-0.0, 3.6, 11.08], [1.72, 4.59, 12.23], [-1.72, 4.59, 12.23], [0.0, 1.61, 12.23], [3.11, 1.8, 12.36], [4.67, 0.9, 13.32], [3.11, 3.6, 13.32], [1.56, 0.9, 13.32], [0.0, 0.0, 14.28], [4.51, 2.6, 14.41], [1.72, 2.6, 14.41], [3.11, 0.19, 14.41], [0.0, 3.6, 15.54], [3.11, 1.8, 16.2], [-1.39, 2.79, 17.33], [1.39, 2.79, 17.33], [0.0, 5.21, 17.33], [3.11, 5.39, 17.46], [-1.56, 4.49, 18.42], [0.0, 1.8, 18.42], [1.56, 4.49, 18.42], [0.0, 3.6, 19.39], [1.39, 0.8, 19.51], [4.83, 0.8, 19.51], [3.11, 3.78, 19.51], [3.11, 1.8, 20.65], [0.0, 0.0, 21.3], [1.72, 0.99, 22.43], [4.51, 0.99, 22.43], [3.11, 3.41, 22.43], [-0.0, 3.6, 22.56], [1.56, 2.7, 23.53], [3.11, 0.0, 23.53], [-1.56, 2.7, 23.53], [3.11, 1.8, 24.49], [1.39, 4.4, 24.62], [-1.39, 4.4, 24.62], [-0.0, 1.99, 24.62], [-3.11, 5.39, 25.69], [0.0, 3.59, 26.16], [1.67, 4.56, 27.69], [-1.67, 4.56, 27.69], [0.0, 1.67, 27.69], [3.12, 1.8, 27.82], [4.67, 0.9, 28.79], [3.12, 3.59, 28.79], [1.57, 0.9, 28.79], [0.0, 0.0, 29.82], [4.48, 2.58, 29.97], [1.75, 2.59, 29.97], [3.12, 0.22, 29.97], [0.0, 3.6, 29.17], [0.01, 1.8, 44.69], [-1.54, 4.49, 44.69], [1.56, 4.49, 44.69], [3.12, 1.79, 42.92], [0.01, 3.6, 42.26], [0.0, 0.01, 41.7], [3.12, 0.01, 39.79], [1.57, 2.71, 39.79], [-1.55, 2.71, 39.79], [0.01, 0.01, 37.9], [3.12, 1.81, 37.27], [0.01, 3.61, 36.48], [3.12, 3.63, 34.83], [4.7, 0.89, 34.84], [1.54, 0.89, 34.84], [0.0, 3.6, 33.36], [0.0, 0.01, 32.16], [3.11, 1.8, 31.79]], "relaxed_positions_A": [[6.22, 0.0, 6.51], [1.75, 1.01, 7.15], [4.47, 1.02, 7.15], [3.11, 3.38, 7.15], [0.0, 3.6, 7.23], [1.56, 2.7, 8.22], [3.11, 0.01, 8.22], [4.66, 2.7, 8.21], [3.11, 1.8, 9.2], [1.4, 4.41, 9.29], [-1.4, 4.41, 9.29], [-0.0, 1.98, 9.29], [0.0, 0.0, 10.48], [-0.0, 3.6, 11.08], [1.72, 4.59, 12.23], [-1.72, 4.59, 12.23], [0.0, 1.61, 12.23], [3.11, 1.8, 12.36], [4.67, 0.9, 13.32], [3.11, 3.6, 13.32], [1.56, 0.9, 13.32], [0.0, 0.0, 14.28], [4.51, 2.6, 14.41], [1.72, 2.6, 14.41], [3.11, 0.19, 14.41], [0.0, 3.6, 15.54], [3.11, 1.8, 16.2], [-1.39, 2.79, 17.33], [1.39, 2.79, 17.33], [0.0, 5.21, 17.33], [3.11, 5.39, 17.46], [-1.56, 4.49, 18.42], [0.0, 1.8, 18.42], [1.56, 4.49, 18.42], [0.0, 3.6, 19.39], [1.39, 0.8, 19.51], [4.83, 0.8, 19.51], [3.11, 3.78, 19.51], [3.11, 1.8, 20.65], [0.0, 0.0, 21.3], [1.72, 0.99, 22.43], [4.51, 0.99, 22.43], [3.11, 3.41, 22.43], [0.0, 3.6, 22.56], [1.56, 2.7, 23.53], [3.11, 0.0, 23.53], [-1.56, 2.7, 23.53], [3.11, 1.8, 24.49], [1.39, 4.4, 24.62], [-1.39, 4.4, 24.62], [0.0, 1.99, 24.62], [-3.15, 5.4, 25.88], [-0.04, 3.59, 26.26], [1.08, 4.99, 27.96], [-1.84, 4.5, 27.36], [-0.8, 1.74, 27.89], [1.5, 2.59, 28.17], [3.89, 1.22, 29.01], [2.49, 4.13, 29.13], [0.65, 0.96, 29.05], [0.07, 0.91, 32.4], [3.86, 2.98, 30.32], [0.72, 4.39, 32.29], [2.32, 0.35, 30.22], [-0.62, 3.77, 28.94], [-1.8, 2.36, 44.25], [-3.35, 5.05, 44.25], [-0.25, 5.04, 44.25], [1.31, 2.35, 42.48], [-1.8, 4.16, 41.82], [-1.81, 0.56, 41.26], [1.31, 0.57, 39.35], [-0.24, 3.26, 39.35], [-3.36, 3.26, 39.35], [-1.8, 0.57, 37.46], [1.31, 2.37, 36.83], [-1.76, 4.15, 36.31], [1.21, 4.27, 34.24], [3.01, 1.69, 34.52], [-0.18, 1.43, 34.3], [-1.63, 4.44, 32.09], [-1.37, 0.36, 31.16], [1.62, 2.44, 31.21]], "largest_force_eV_per_A": 0.049}, "notes_on_the_results": {"warnings": ["The joined cell has rearranged, moving an atom of O in Ca₂Pt₃O₈ by 3.3 Å, and another search could end elsewhere.", "The crystals have begun to react or mix, and the values include that. These atoms have lost at least half of their shortest bonds to their own crystal, and are bonded to the other: 2 O of Ca₂Pt₃O₈ (from Pt to Mg).", "The method joins the film to the table's slab again only where under 0.5 J/m² of work is left, so this joined cell is the search's own, and may not be the lowest. A lower one would have a higher work, and could have another line-up and dipole.", "The comparison with measurements had each search's own bare slabs and joined cell, so it doesn't test a work that is found this way."], "why_null": "Values of electron_barrier_eV, hole_barrier_eV, work_of_separation_J_per_m2, shortest_distance_across_A, interface_dipole_eV and bonding that aren't known to be sound are left out."}, "run_times": ["structure search with the learned potential PET-MAD and D3 (83 atoms): 264 s on 16 vCPUs (AMD EPYC).", "r²SCAN+rVV10 potentials and edges of a bulk crystal in our DFT code (13 atoms): 8 s on 16 vCPUs (Intel Xeon).", "HSE06 band edges of a bulk crystal in our DFT code (13 atoms): 10 s on 16 vCPUs (AMD EPYC).", "r²SCAN+rVV10 relaxation of a slab in our DFT code, 5 runs (18 to 83 atoms): 34 to 1,026 s each on 16 vCPUs (AMD EPYC, Intel Xeon).", "r²SCAN+rVV10 single point of a slab in our DFT code, 3 runs (18 to 83 atoms): 16 to 172 s each on 16 vCPUs (AMD EPYC).", "r²SCAN+rVV10 single point of the table's slab in our DFT code (65 atoms): 120 s on 16 vCPUs (Intel Xeon).", "HSE06 band edges of Ca₂Pt₃O₈, at listed points and over the zone, in our DFT code (13 atoms): 19 s on 16 vCPUs (AMD EPYC)."]}